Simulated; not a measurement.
{"formula": "Ba3Si2", "space_group": "P4_32_12", "property": "effective masses", "method": {"name": "r²SCAN without spin–orbit coupling or phonons, as the bare bands' conductivity masses, averaged over each edge's carriers at 300 K", "program": "The DFT code and BoltzTraP2 26.3.1", "known_error": "In our tests against HSE06 with spin–orbit coupling, r²SCAN's mean masses were 8% off for the electrons of 12 semiconductors and 13% off for the holes of nine, which were mostly too light."}, "notes": ["A carrier's mass is the harmonic mean over directions.", "The distance to the next band is the least at one k-point, among the states within 0.1 eV of the edge.", "Coordinates of k are in the reciprocal axes of the conventional cell."], "values": {"electron_mass_mₑ": 2.1, "electron_masses_by_direction_mₑ": {"in the ab plane": 2.1, "along c": 1.9}, "electron_density_of_states_mass_mₑ": 4.6, "effective_density_of_conduction_states_at_300_K_per_cm3": 2.5e+20, "conduction_bottom_at": "near k = (0.33, 0.33, 0)", "distance_to_the_next_conduction_band_eV": 0.0, "hole_mass_mₑ": 2.0, "hole_masses_by_direction_mₑ": {"in the ab plane": 2.5, "along c": 1.5}, "hole_density_of_states_mass_mₑ": 4.3, "effective_density_of_valence_states_at_300_K_per_cm3": 2.3e+20, "valence_top_at": "near k = (0.23, 0.18, 0)", "distance_to_the_next_valence_band_eV": 0.0}, "structure": {"cell": {"a": 6.297, "c": 17.064}, "sites": [["Ba", "4a", 0.1681, 0.1681, 0], ["Ba", "8b", 0.0764, 0.3512, 0.388], ["Si", "8b", 0.0756, 0.1445, 0.7929]], "relaxed_in": "r²SCAN", "starting_structure": "a guess, made by putting other elements into another crystal's structure, and relaxing or resizing it with learned potentials"}, "ground_state": {"method": "r²SCAN", "program": "dft", "energy_above_hull_meV_per_atom": 0, "magnetic_order": "none"}, "notes_on_the_results": {"notes": ["The remaining notes are on the crystal's structure and ground state.", "At its size, the gap in r²SCAN is typically 20 to 40% too narrow, by our tests, and can be under half the real one."]}, "run_times": {"this_property": ["r²SCAN single point with band energies, 6 runs (20 atoms, 32 k-points): from 11 s (bands at 18 k-points) to 1.7 min (bands at 320 k-points) on 16 vCPUs (AMD EPYC), summing to 5.0 min.", "r²SCAN single point with band energies (20 atoms, 32 k-points, bands at 1 k-point): 15 s on 4 vCPUs (AMD EPYC).", "BoltzTraP2, band interpolation and Boltzmann transport (20 atoms, 12 bands, 378 irreducible k-points): 10 s on 4 vCPUs (AMD EPYC).", "Together these used 82 vCPU-minutes."]}}